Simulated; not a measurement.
{"material": "P4/mbm Hf₃Si₂(111) on R-3m RbTbS₂(10-11)", "family": "metals on semiconductors and insulators", "design": {"substrate": "RbTbS2", "film": "Hf3Si2", "fit": 1}, "method": "One abrupt interface between two stoichiometric slabs in vacuum, at 0 K, with the film strained to the substrate. Indices are on the axes of each space group's standard setting. Each crystal was relaxed beforehand in r²SCAN+rVV10 in VASP. The learned potential PET-MAD ranked its faces and endings, and with D3 chose the arrangement, and but for magnetic metals and some other magnets set the film's thinning and inner displacements and each slab's far face, which DFT holds as they are. r²SCAN+rVV10 in our DFT code (PAW, 480 eV, dipole correction) relaxed up to 6 Å on each side of the interface, and the same atoms of each slab alone, for up to three pairs of endings. The values are those of the pair with the highest work of separation less the cost of its two cuts, which is the potential's less what the bare slabs gain in DFT. Band edges are those of the unstrained bulk crystals in HSE06, plus any spin–orbit shift from r²SCAN in VASP, lined up by the atoms' potentials in each slab's middle, and followed to the interface along any field there.", "check_against_measurements": {"summary": "The barriers were compared with published measurements on 249 pairs, whatever face was measured and with a pair's two barriers related by its measured gap, and were 0.45 eV off for electrons and 0.53 for holes (root mean square), with the largest misses on wide gaps. Their differences between two substrates under one metal beat predicting none, though for electrons only narrowly without the gaps of over 5 eV, but those between two metals on one substrate didn't: they were 0.44 eV off against 0.38, though 70% of those measured at 0.2 eV or more had the right sign. The works were compared with those of 62 pairs, mostly from liquid drops on ceramics or glass and then raised by 28% (the median by which the solid metals' calculated surface energies exceed their liquids' measured surface tensions), and were 0.76 J/m² too high on average, most of all on nitrides, SiC and diamond, and their differences were worse than predicting none (1.04 against 0.54 J/m²). The dipole is unchecked. Where two metals' barriers were calculated to differ by 0.65 eV or more, the measured difference was typically a third of that, so a ranking of metals is the calculation's, and may not hold in real contacts. The 25 electron barriers that were calculated at 0.6 eV or less, with 1.5 eV or more for holes, were 0.5 eV too low on average. About a fifth of the library was added after this comparison: most of its magnets, ordered alloys and semimetals, every crystal of over 24 atoms, and those with Pr, Nd or a noble gas. Eleven electron barriers with those metals, seven of them Cr's, were then 0.77 eV off, or 0.43 without Cr on BN, which was 2.2 eV too low. Three more were stopped unfinished.", "properties": {"electron barrier": {"bar": "missed, with an error in a change of substrate of 0.63 eV, against a bar of 0.40 and 1.31 for predicting no change", "least_change_taken_as_resolved": "0.65 eV"}, "hole barrier": {"bar": "missed, with an error in a change of substrate of 0.80 eV, against a bar of 0.40 and 1.71 for predicting no change", "least_change_taken_as_resolved": "0.8 eV"}}, "failed": {"a barrier's change between two metals on one substrate": "an error of 0.44 eV, against a bar of 0.40 and 0.38 for predicting no change", "work of separation": "an error in a change of 1.04 J/m², against a bar of 0.45 and 0.54 for predicting no change"}}, "known_limit": "Against measurements of liquid metals on crystals with a gap, this method's works of separation did worse than predicting no change. They are those of ideal, clean faces, and can be many times the measured ones, above all on diamond, SiC and nitrides. Where our DFT code holds a lanthanide's 4f shell in the core, it uses pslibrary's PAW files with an added f projector. That projector was set by agreement with VASP, so a repeat in VASP isn't wholly independent.", "warnings": ["The 4f electrons of Tb are held in the core, as for a trivalent atom, by pslibrary's PAW files with an added f projector that was set by agreement with VASP.", "Nothing tests how far the two crystals would react in time, or whether this interface could be grown. Other faces, endings or oxygen contents can give very different values."], "caution": "Some of these results are doubtful; see the notes after them.", "substrate": {"formula": "RbTbS2", "space_group": "R-3m", "lattice_lengths_A": [4.062, 4.062, 22.829], "face": "(10-11)", "cells_in_the_ending": 2, "outer_planes_before_relaxing": "Rb, S₂ at 0.8 Å, Tb₂ at 1.7 Å, S₂ at 2.7 Å", "on_the_relaxed_bare_face": "each element's outermost atom lies at a depth of 0.0 Å for Rb, 1.0 Å for S and 2.1 Å for Tb", "hse06_gap_eV": 3.13, "r2scan_rvv10_gap_without_spin_orbit_coupling_eV": 2.59, "spin_orbit_coupling_included": true, "bare_ionisation_energy_eV": 4.8, "bare_electron_affinity_eV": 1.67}, "film": {"formula": "Hf3Si2", "space_group": "P4/mbm", "lattice_lengths_A": [6.986, 6.986, 3.644], "face": "(111)", "cells_in_the_ending": 1, "outer_planes_before_relaxing": "HfSi, Hf₄ at 1.0 Å, HfSi at 1.9 Å, Si₂ at 2.5 Å", "on_the_relaxed_bare_face": "each element's outermost atom lies at a depth of 0.0 Å for Hf and 0.0 Å for Si", "note": "The lattice lengths are the unstrained crystal's, and the bare levels the strained film's.", "bare_work_function_eV": 3.89}, "fit": "1 cell of Hf₃Si₂(111) on 2 of RbTbS₂(10-11), with [10-1] along [01-1-1], in 62.6 Å² and 88 atoms; the film is strained by +4.0% and −0.9% in the plane and −0.4% along its normal", "values": {"electron_barrier_eV": 0.22, "hole_barrier_eV": 2.9, "work_of_separation_J_per_m2": 1.38, "shortest_distance_across_A": 2.61, "interface_dipole_eV": 1.99}, "standard_errors": {"electron_barrier_eV": 0.2, "hole_barrier_eV": 0.2, "interface_dipole_eV": 0.2}, "definitions": {"electron_barrier_eV": "The substrate's conduction edge less the Fermi level.", "hole_barrier_eV": "The Fermi level less the substrate's valence edge.", "work_of_separation_J_per_m2": "The energy to part the interface into two relaxed slabs, with the film still strained.", "shortest_distance_across_A": "The shortest distance between an atom of the substrate and one of the film.", "interface_dipole_eV": "How far joining raises the film's levels against the substrate's, from where a common vacuum level puts them.", "standard_errors": "Rough allowances for tied endings, a field in a slab, charge in r²SCAN's bands or a semimetal's gap on the k-mesh. They aren't statistical, and leave out the method's own error."}, "search": ["the learned potential PET-MAD, with D3's dispersion, relaxed 48 placings of 3 pairs of endings, and has a work of separation of 1.41 J/m² for this one", "RbTbS₂(10-11) is made neutral by a partly filled outer plane, and ends, before relaxing and in 2 cells of its face, in Rb, S₂ at 0.8 Å, Tb₂ at 1.7 Å, S₂ at 2.7 Å", "Hf₃Si₂ ends, before relaxing and in one cell of its face, in HfSi, Hf₄ at 1.0 Å, HfSi at 1.9 Å, Si₂ at 2.5 Å", "the potential has no spin, and was given Y in place of Tb"], "other_endings": ["in the same DFT with Hf₃Si₂ ending in Si, HfSi at 0.6 Å, Hf₄ at 1.5 Å, HfSi at 2.3 Å (the cut goes through a plane of Si₂, and leaves it partly filled, with Si), which ranks 0.30 J/m² behind: electron barrier 0.50 eV, hole barrier 2.62 eV, dipole +2.16 eV and work of separation 1.14 J/m², with a bare work function of 4.33 eV for Hf₃Si₂ and Si–S nearest across (its joined cell's furthest atom, of S, moved 2.09 Å; less sure, for a rearranged joined cell)", "in the same DFT with Hf₃Si₂ ending in Si₂, HfSi at 0.6 Å, Hf₄ at 1.5 Å, HfSi at 2.3 Å, which ranks 0.38 J/m² behind: electron barrier 0.38 eV, hole barrier 2.75 eV, dipole +2.47 eV and work of separation 1.01 J/m², with a bare work function of 4.53 eV for Hf₃Si₂ and Si–S nearest across (its joined cell's furthest atom, of Rb, moved 1.41 Å; less sure, for a rearranged joined cell)"], "bonding": "shortest distance across 2.61 Å (Hf–S, the film's atom first); contacts within 1.17 times their covalent radii and 0.7 Å of both atoms' shortest: Hf–S 11.2 per nm² at 2.61–2.84 Å, Si–Tb 1.6 per nm² at 2.89 Å, Si–Rb 1.6 per nm² at 3.27 Å, Hf–Tb 1.6 per nm² at 3.32 Å, Hf–Rb 1.6 per nm² at 3.46 Å", "structure": {"cell_A": [[-2.031, 7.7, 0.0], [-8.124, 0.0, 0.0], [0.0, 0.0, 46.08]], "symbols": "Rb S S Tb Tb S S Rb Rb S S Tb Tb S S Rb Rb S S Tb Tb S S Rb Rb S S Tb Tb S S Rb Rb S S Tb Tb S S Rb Rb S S Tb Tb S S Rb Si Si Hf Si Hf Hf Hf Hf Si Hf Si Si Hf Si Hf Hf Hf Hf Si Hf Si Si Hf Si Hf Hf Hf Hf Si Hf Si Si Hf Si Hf Hf Hf Hf Si Hf", "substrate_atoms": 48, "positions_from_the_learned_potential_A": [[-6.12, 4.83, 6.55], [-4.09, 7.06, 7.58], [-8.09, 7.11, 7.55], [-8.14, 0.68, 8.65], [-4.05, 0.74, 8.69], [-6.11, 2.52, 9.37], [-2.01, 2.46, 9.43], [-4.01, 4.95, 10.11], [-8.18, 4.96, 10.08], [-2.02, 7.46, 11.12], [-6.1, 7.46, 11.14], [-6.09, 1.47, 11.98], [-2.03, 1.45, 11.99], [-4.06, 3.08, 12.9], [-8.12, 3.08, 12.9], [-2.03, 5.56, 13.71], [-6.09, 5.56, 13.71], [-6.09, 0.34, 14.51], [-2.03, 0.34, 14.51], [-4.06, 1.97, 15.45], [-8.12, 1.97, 15.45], [-2.03, 3.61, 16.38], [-6.09, 3.61, 16.38], [-8.12, 6.09, 17.19], [-4.06, 6.09, 17.19], [-4.06, 0.87, 17.99], [-8.12, 0.87, 17.99], [-2.03, 2.51, 18.92], [-6.09, 2.51, 18.92], [-8.12, 4.15, 19.86], [-4.06, 4.15, 19.86], [-6.09, 6.63, 20.66], [-2.03, 6.63, 20.66], [-2.03, 1.41, 21.47], [-6.09, 1.41, 21.47], [-8.11, 3.01, 22.34], [-4.08, 3.0, 22.39], [-6.12, 4.57, 23.45], [-2.02, 4.62, 23.49], [-4.16, 7.02, 23.66], [-8.05, 6.98, 24.58], [-8.14, 1.66, 24.75], [-4.04, 1.83, 24.96], [-6.23, 3.24, 25.9], [-1.92, 3.19, 25.8], [-2.68, 4.67, 28.0], [-6.61, 5.79, 27.3], [-3.84, 7.34, 26.78], [-5.75, 7.03, 39.53], [-2.3, 1.14, 39.53], [-4.93, 1.7, 39.01], [-7.13, 3.38, 38.88], [-7.93, 0.87, 38.2], [-4.85, 4.75, 38.19], [-7.77, 6.03, 38.1], [-1.79, 3.31, 38.1], [-2.42, 5.96, 37.51], [-4.71, 7.69, 37.02], [-5.51, 0.58, 36.64], [-3.96, 2.53, 36.65], [-6.75, 3.09, 36.18], [-8.99, 4.79, 35.95], [-1.57, 2.24, 35.17], [-6.65, 6.09, 35.17], [-9.68, 7.42, 35.2], [-3.63, 4.77, 35.2], [-4.3, 7.39, 34.41], [-4.52, 1.39, 34.16], [-7.3, 1.97, 33.73], [-5.78, 3.89, 33.73], [-8.57, 4.49, 33.29], [-2.68, 6.16, 32.99], [-3.4, 3.62, 32.23], [-8.47, 7.47, 32.24], [-1.33, 1.09, 32.26], [-5.44, 6.13, 32.23], [-4.1, 1.05, 31.5], [-6.33, 2.77, 31.26], [-1.0, 3.33, 30.85], [-7.58, 5.26, 30.8], [-2.22, 5.86, 30.33], [-4.49, 7.53, 29.99], [-5.15, 4.93, 29.31], [-8.22, 1.17, 29.42], [-3.11, 2.48, 29.38], [-7.25, 7.47, 29.33], [-5.88, 2.34, 28.62], [-8.21, 4.07, 28.47]], "relaxed_positions_A": [[-6.12, 4.83, 6.55], [-4.09, 7.06, 7.58], [-8.09, 7.11, 7.55], [-8.14, 0.68, 8.65], [-4.05, 0.74, 8.69], [-6.11, 2.52, 9.37], [-2.01, 2.46, 9.43], [-4.01, 4.95, 10.11], [-8.18, 4.96, 10.08], [-2.02, 7.46, 11.12], [-6.1, 7.46, 11.14], [-6.09, 1.47, 11.98], [-2.03, 1.45, 11.99], [-4.06, 3.08, 12.9], [-8.12, 3.08, 12.9], [-2.03, 5.56, 13.71], [-6.09, 5.56, 13.71], [-6.09, 0.34, 14.51], [-2.03, 0.34, 14.51], [-4.06, 1.97, 15.45], [-8.12, 1.97, 15.45], [-2.03, 3.61, 16.38], [-6.09, 3.61, 16.38], [-8.12, 6.09, 17.19], [-4.06, 6.09, 17.19], [-4.06, 0.87, 17.99], [-8.12, 0.87, 17.99], [-2.03, 2.51, 18.92], [-6.09, 2.51, 18.92], [-8.12, 4.15, 19.86], [-4.06, 4.15, 19.86], [-6.09, 6.63, 20.66], [-2.03, 6.63, 20.66], [-2.03, 1.41, 21.47], [-6.09, 1.41, 21.47], [-8.11, 3.02, 22.38], [-4.09, 3.0, 22.43], [-6.12, 4.59, 23.44], [-2.03, 4.64, 23.48], [-4.19, 7.06, 23.72], [-8.09, 6.92, 24.83], [-8.13, 1.69, 24.76], [-4.04, 1.81, 24.93], [-6.22, 3.25, 25.92], [-1.94, 3.21, 25.8], [-2.61, 4.65, 28.0], [-6.48, 5.76, 27.34], [-3.69, 7.34, 26.82], [-5.81, 7.07, 39.52], [-2.36, 1.18, 39.52], [-4.99, 1.74, 39.0], [-7.19, 3.42, 38.87], [-7.99, 0.91, 38.18], [-4.91, 4.8, 38.18], [-7.83, 6.07, 38.09], [-1.85, 3.35, 38.08], [-2.48, 6.01, 37.5], [-4.77, 7.73, 37.0], [-5.57, 0.62, 36.63], [-4.02, 2.57, 36.64], [-6.81, 3.14, 36.16], [-9.05, 4.83, 35.93], [-1.63, 2.28, 35.16], [-6.71, 6.13, 35.16], [-9.74, 7.46, 35.19], [-3.69, 4.81, 35.18], [-4.36, 7.43, 34.4], [-4.58, 1.43, 34.15], [-7.35, 2.0, 33.72], [-5.81, 3.92, 33.73], [-8.6, 4.51, 33.29], [-2.7, 6.17, 33.0], [-3.41, 3.64, 32.23], [-8.48, 7.49, 32.24], [-1.36, 1.08, 32.26], [-5.46, 6.15, 32.23], [-4.09, 1.06, 31.51], [-6.33, 2.78, 31.27], [-0.98, 3.32, 30.87], [-7.59, 5.26, 30.82], [-2.21, 5.81, 30.34], [-4.45, 7.52, 29.99], [-5.09, 4.88, 29.37], [-8.15, 1.11, 29.48], [-3.06, 2.46, 29.39], [-7.21, 7.43, 29.33], [-5.83, 2.31, 28.62], [-8.16, 4.08, 28.49]], "largest_force_eV_per_A": 0.031}, "notes_on_the_results": {"warnings": ["RbTbS₂'s bare levels, and so the dipole, are those of its partly filled plane, and may be far from a real surface's. So may the line-up, where the crystals hardly bond.", "The Fermi level has reached r²SCAN's own conduction band, whose carriers hold it back, so the barriers are less sure. The edges are read just behind the relaxed atoms.", "The joined cell has rearranged, moving an atom of Rb in RbTbS₂ by 2.6 Å, and another search could end elsewhere.", "The crystals have begun to react or mix, and the values include that. These atoms have lost at least half of their shortest bonds to their own crystal, and are bonded to the other: 2 S of RbTbS₂ (from Tb to Hf)."]}, "run_times": ["structure search with the learned potential PET-MAD and D3 (88 atoms): 230 s on 16 vCPUs (AMD EPYC).", "r²SCAN+rVV10 potentials and edges of a bulk crystal in our DFT code (4 atoms): 5 s on 16 vCPUs (AMD EPYC).", "HSE06 band edges of a bulk crystal in our DFT code (4 atoms): 20 s on 16 vCPUs (AMD EPYC).", "r²SCAN+rVV10 relaxation of a slab in our DFT code, 7 runs (40 to 88 atoms): 50 to 200 s each on 16 vCPUs (AMD EPYC, Intel Xeon).", "r²SCAN+rVV10 single point of a slab in our DFT code, 7 runs (40 to 88 atoms): 41 to 390 s each on 16 vCPUs (Intel Xeon)."]}